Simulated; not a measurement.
{"formula": "BaNb3Te3", "space_group": "P2_1/m", "property": "Bader charges", "method": {"name": "r²SCAN+rVV10, with Bader's analysis of the density", "program": "our DFT code", "known_error": "In our tests on over 100 crystals, our DFT code's and VASP's mean charges of an element differed by 0.01 e in the median, and by about 0.3 e at most, in perchlorates, where our DFT code's match a calculation with all the electrons."}, "notes": ["Sites are numbered by element in the order of the structure's list, and are given only where an element's atoms differ by 0.05 e or more.", "A Bader charge is not an oxidation state: in a salt it's usually smaller, and in an alloy it also counts how the atoms share the space.", "Our own script averages the atoms' charges, and gives any maximum of the density on a bond between two like atoms of a non-metal or metalloid to those atoms.", "Electrons between the atoms, as in an electride, count as an atom's unless the density has a maximum there.", "The values leave out spin–orbit coupling."], "caution": "The crystal's structure or ground state is in some doubt; see the notes after the results.", "values": {"mean_charges_e": {"Ba": 1.39, "Nb": 0.59, "Te": -1.05}, "charges_of_unlike_sites_e": {"Nb1": 0.52, "Nb2": 0.62, "Nb3": 0.62, "Te1": -1.02, "Te2": -1.04, "Te3": -1.09}, "mean_basin_volumes_Å3": {"Ba": 27.7, "Nb": 16.8, "Te": 38.3}}, "structure": {"cell": {"a": 9.57, "b": 4.79, "c": 9.671, "beta": 119.37}, "sites": [["Ba", "2e", 0.1667, 0.25, 0.323], ["Nb", "2e", 0.3788, 0.25, 0.0294], ["Nb", "2e", 0.4587, 0.25, 0.8008], ["Nb", "2e", 0.6968, 0.25, 0.1611], ["Te", "2e", 0.1171, 0.25, 0.6907], ["Te", "2e", 0.5756, 0.25, 0.3843], ["Te", "2e", 0.8043, 0.25, 0.9293]], "relaxed_in": "r²SCAN+rVV10", "starting_structure": "a guess, made by putting other elements into another crystal's structure, and relaxing or resizing it with learned potentials"}, "ground_state": {"method": "r²SCAN+rVV10", "program": "our DFT code", "energy_above_hull_meV_per_atom": 0, "magnetic_order": "antiferromagnetic", "kind_of_order_is_decided_in_this_method": false}, "notes_on_the_results": {"notes": ["The remaining notes are on the crystal's structure and ground state.", "The magnetic order is undecided, since the lowest states are too close to rank with confidence. DFT often gives a metal weak moments that the real one lacks, so this one's may not be real."]}, "run_times": {"this_property": ["Our DFT code, r²SCAN+rVV10 single point with Bader charges (28 atoms, 144 k-points, spin-polarised): 2.8 min on 16 vCPUs (AMD EPYC)."]}}